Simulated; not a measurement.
{"series": "Single impacts of H on bare amorphous Al₂O₃, along the normal, aimed at point 1 of an evenly scattered sequence", "what_changes": "the impact's energy", "about": "These values are gathered from the members' own records, and the series may have further members that aren't given here. A pair of members is compared in the methods that have both. The methods disagree on it if two put it in opposite orders, each by more than any stated margin, and it's otherwise too close to tell if one is within that margin. Signs are counted likewise. A percentage is null where the mean size is within the margin. Agreement between methods doesn't show that they're right.", "quantities": [{"quantity": "the greatest kinetic energy of any of the slab's atoms, in eV", "methods_and_checks": ["Each value is from one trajectory of a neutral atom into a slab at rest, by Born–Oppenheimer dynamics in VASP in the functional that is named. It hasn't been checked against measurements."], "members": [{"member": "5 eV", "r²SCAN": 0.38}, {"member": "25 eV", "note": "Its own record lists a doubt.", "r²SCAN": 0.81}]}, {"quantity": "the potential energy at the step with the greatest force on the projectile, in eV", "methods_and_checks": ["Single points in VASP on structures from one r²SCAN trajectory for each member, counted from the slab at rest and the projectile far away. All the methods share those structures, and what an impact leaves is partly chance, so their agreement doesn't make a jump between members a trend. No such energy has been checked against a measurement."], "members": [{"member": "5 eV", "r²SCAN": 4.17, "r²SCAN+rVV10": 4.13, "PBEsol": 3.97, "RPBE": 4.39}, {"member": "25 eV", "note": "Its own record lists a doubt.", "r²SCAN": 11.39, "r²SCAN+rVV10": 11.34, "PBEsol": 10.78, "RPBE": 11.36}], "agreement": {"margin": 0.2, "all methods": {"on_each_member's_sign": {"agree": 2, "disagree": 0}, "on_each_pair's_order": {"agree": 1, "disagree": 0}}, "r²SCAN+rVV10 against r²SCAN": {"on_each_member's_sign": {"agree": 2, "disagree": 0}, "on_each_pair's_order": {"agree": 1, "disagree": 0}, "mean_difference": -0.045, "mean_absolute_difference_as_percent_of_the_mean_size": 0.6, "mean_absolute_difference_in_changes_between_members_as_percent_of_their_mean_size": 0.1}, "PBEsol against r²SCAN": {"on_each_member's_sign": {"agree": 2, "disagree": 0}, "on_each_pair's_order": {"agree": 1, "disagree": 0}, "mean_difference": -0.405, "mean_absolute_difference_as_percent_of_the_mean_size": 5.2, "mean_absolute_difference_in_changes_between_members_as_percent_of_their_mean_size": 5.7}, "RPBE against r²SCAN": {"on_each_member's_sign": {"agree": 2, "disagree": 0}, "on_each_pair's_order": {"agree": 1, "disagree": 0}, "mean_difference": 0.095, "mean_absolute_difference_as_percent_of_the_mean_size": 1.6, "mean_absolute_difference_in_changes_between_members_as_percent_of_their_mean_size": 3.5}}}]}